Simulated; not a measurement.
{"reaction": "SnCl4 + CH3 → SnCl3 + CH3Cl", "what": "Abstraction in the gas: CH3 takes Cl from Sn.", "about": "One reaction of two uncharged molecules in the gas. The first is a precursor for atomic layer or chemical vapour deposition, a fragment of one or the product of its earlier exchanges, and the other a co-reactant, etchant, by-product or radical that it may meet. Such reactions run where doses overlap, and are only analogues of those on a surface. The reaction was listed by rule, so the same pair may react faster in another way, and its molecules may never have been made. Each is taken as a monomer, though some, such as BH3 and many of Al's, dimerise. Formulas show which atoms are joined, and no multiple bonds.", "method": {"program": "PySCF 2.15.1, in Gaussian basis sets with density fitting. Elements beyond Kr have scalar-relativistic core potentials, and lighter ones no relativity.", "search": "The learned potential OrbMol-v2 searched each molecule's shapes, conformers and spins. It sought the path from random guesses with the bonds half made, and by drawing the free molecules together, and followed each saddle down on both sides. Isomers of one complex are taken to interconvert freely.", "structures": "The lowest few forms of each molecule and the lowest path's saddles were relaxed in ωB97X-D3(BJ), in def2-TZVP with def2-SVP on C and H. So were that path's intermediates, and the reactants' complex and the deepest one where the potential binds them by over 34 kJ/mol, in one whole spin. That functional also gave the harmonic vibrations (by finite differences), the dipoles, the Mayer bond orders and the Hirshfeld charges, whose free atoms are spherical, spin-restricted Hartree–Fock ones.", "energies": "Single points on those structures in def2-TZVPD, with no counterpoise correction. ωB97M-V is the main method, and each molecule has the spin that is lowest in it. Open shells are unrestricted, and so is a singlet saddle, pair's complex or molecule with a partly filled d shell, where ωB97X-D3(BJ) finds that lower. Those states were tested for stability only in that functional, from which the others start. The d⁰ molecules of Cr, Ru and Os were tested too, unless a doubt says otherwise, but are taken as open shells only where all four functionals prefer that by 8 kJ/mol or more, since exact exchange favours it. Other singlet molecules are restricted and untested. r²SCAN has no exact exchange, and usually puts barriers too low. Spin–orbit coupling is left out, but for the levels of free O, OH and halogen atoms, which are from separate first-order PBE0 runs in our DFT code.", "CCSD(T)": "On restricted Hartree–Fock orbitals with a frozen core, in def2-TZVPP, plus MP2's change on going to def2-QZVPP. It isn't extrapolated to a complete basis. Transition metals' outer s and p shells, and the d shells of Ga to Br and In to I, are correlated in these valence bases with no counterpoise correction, which overbinds their saddles and complexes (by up to 26 kJ/mol, or 39%, in a few tests in MP2).", "thermal_terms": "Ideal gases at 1 bar, of rigid rotors with unscaled harmonic vibrations, each in one conformer. The entropy of modes under about 100 cm⁻¹ is damped by Grimme's formula. All the methods share these terms.", "rates": "Transition-state theory from the free reactants over each saddle, with Eckart's tunnelling. That is in series with their meeting, as hard spheres 5 Å across, and with the products' parting, by detailed balance with such a meeting (or for a single product, with its falling apart at kT/h). They're forward rates, in the limit of high pressure, with any complex in a steady state. An error of 10 kJ/mol changes one eightfold at 300 °C. The shared entropies' error can be tenfold too, and isn't in the spread."}, "known_errors": ["Against measurements on small molecules, ωB97M-V missed three of our five marks. Its reaction enthalpies are off by 7 kJ/mol on average (8%) in 27 cases with no transition metal, which passed, and by 20 (24%) in 14 with one, which missed. Its 16 rates of abstraction are off threefold on average, which passed. Its 12 other rates are off twentyfold, and their changes between like cases by 106%, which missed. The worst are its only two of transition metals: Ti(NMe2)4 with NH3 is ten million times too slow, for no known reason, and Fe(CO)4 with H2, which changes spin, 20,000 times too fast. Its 20 activation energies are off by 7 kJ/mol (42%), which missed. In that order CCSD(T), which lacks that Ti case, is off by 6%, 16%, elevenfold, eightfold and 21%. Four more cases have no calculated rate. Nearly all the rates are of silanes and germanes, and none is of Mo, W, Ru, Rh or Ir, nor of an exchange between centres, a silylation, an addition to an oxo or a transfer of O.", "In 47 random cases with a rate, most of them small, a separate search from other random starts gave one over ten times higher in 1 (2%), by 300,000 times, and over ten times lower in 2.", "DFT refines only the potential's lowest saddle for a stage, unless that fails. "], "molecules": {"SnCl4": {"spin": "singlet", "reacting_bonds": ["Sn–Cl 2.28 Å, order 1.04"], "charges_e": ["Sn +0.56"], "dipole_D": 0.02, "symmetry_number": 12}, "CH3": {"spin": "doublet", "dipole_D": 0.0, "symmetry_number": 6}, "SnCl3": {"spin": "doublet", "charges_e": ["Sn +0.51"], "dipole_D": 2.12, "symmetry_number": 3}, "CH3Cl": {"spin": "singlet", "reacting_bonds": ["C–Cl 1.77 Å, order 0.97"], "charges_e": ["C -0.08"], "dipole_D": 1.95, "symmetry_number": 3}}, "reaction_enthalpy_at_298_K_kJ_mol": {"ωB97M-V": -8.1, "PW6B95-D3(BJ)": -17.5, "PBE0-D3(BJ)": -11.4, "r²SCAN-D4": 0.0, "CCSD(T)": 9.4, "range": "26.9 kJ/mol, 290% of their mean size", "signs": "differ"}, "of_which_zero_point_kJ_mol": 17.4, "reaction_entropy_at_298_K_J_mol_K": 23.1, "ωB97M-V_reaction_free_energy_at_1_bar_kJ_mol": {"100 °C": -16.8, "200 °C": -18.7, "300 °C": -20.4, "400 °C": -21.9}, "paths": [{"whole_spin": "doublet", "tries": 192, "path": "The lowest found. A lower one may exist.", "stages": [{"saddle_between": "the reactants' complex and the products' complex, by descents in DFT", "imaginary_mode_cm-1": "496i", "enthalpy_over_the_free_reactants_at_298_K_kJ_mol": {"ωB97M-V": 50.8, "PW6B95-D3(BJ)": 28.4, "PBE0-D3(BJ)": 28.7, "r²SCAN-D4": 25.6, "CCSD(T)": 55.8, "range": "30.2 kJ/mol, 80% of their mean size", "signs": "agree"}, "of_which_zero_point_kJ_mol": 10.8, "entropy_at_298_K_J_mol_K": -114.3, "parting": ["Sn–Cl 2.44 Å, order 0.77"], "forming": ["C–Cl 2.16 Å, order 0.43"], "charge_on_the_first_reactants_atoms_e": -0.12, "spin_on_them": 0.47, "structure_Å": "Sn 0.00 0.00 0.00; Cl -1.54 1.81 0.54; Cl 1.95 0.81 -0.91; Cl 0.56 -1.21 1.88; Cl -0.93 -1.46 -1.52; C -2.90 3.42 1.02; H -3.08 3.25 2.08; H -3.74 3.21 0.35; H -2.30 4.30 0.77"}]}], "rates": {"°C": [100, 200, 300, 400], "log10_rate_constant_cm3_per_molecule_and_s": {"ωB97M-V": [-19.6, -18.0, -17.0, -16.3], "PW6B95-D3(BJ)": [-16.4, -15.6, -15.0, -14.6], "PBE0-D3(BJ)": [-16.5, -15.6, -15.0, -14.6], "r²SCAN-D4": [-16.0, -15.2, -14.7, -14.4], "CCSD(T)": [-20.3, -18.6, -17.5, -16.7], "range": [4.3, 3.4, 2.8, 2.3]}, "ωB97M-V_log10_chance_per_collision": [-10.3, -8.9, -7.9, -7.2], "ωB97M-V_limited_at_300_°C_by": "a saddle", "ωB97M-V_tunnelling_factor_at_the_highest_saddle": [1.2, 1.1, 1.1, 1.1]}, "run_times": ["search over shapes, conformers and spins, with the learned potential OrbMol-v2, 4 runs (4 to 5 atoms): 11 to 14 s each on 4 vCPUs (AMD EPYC, Intel Xeon).", "ωB97X-D3(BJ) relaxations and vibrations, and single points in four functionals, in PySCF, 2 runs (4 to 5 atoms): 143 to 148 s each on 8 vCPUs (AMD EPYC, Intel Xeon).", "ωB97X-D3(BJ) relaxations and vibrations, and single points in four functionals, in PySCF, 2 runs (4 to 5 atoms): 17 to 38 s each on 4 vCPUs (AMD EPYC).", "search for a reaction's path, with the learned potential OrbMol-v2, 2 runs (9 atoms): 116 to 272 s each on 16 vCPUs (AMD EPYC, Intel Xeon).", "ωB97X-D3(BJ) saddle search and vibrations, and single points in four functionals, in PySCF (9 atoms): 2,415 s on 8 vCPUs (Intel Xeon).", "CCSD(T) in a triple-zeta basis, and MP2 in that and a quadruple-zeta one, in PySCF (9 atoms): 5,286 s on 16 vCPUs (Intel Xeon).", "CCSD(T) in a triple-zeta basis, and MP2 in that and a quadruple-zeta one, in PySCF, 2 runs (4 to 5 atoms): 290 to 489 s each on 8 vCPUs (AMD EPYC).", "CCSD(T) in a triple-zeta basis, and MP2 in that and a quadruple-zeta one, in PySCF, 2 runs (4 to 5 atoms): 11 to 18 s each on 4 vCPUs (AMD EPYC)."]}